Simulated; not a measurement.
{"formula": "Sn6TaOF15", "space_group": "Cc", "property": "band gap", "method": {"name": "HSE06, without phonons or spin–orbit coupling, but for the values that name the coupling", "program": "dft"}, "notes": ["HSE06's band edges were sought on its k-mesh, at points where the ground state's bands lie at or near their edges, and where its own levels pointed to a narrower gap. So a place that symmetry doesn't fix is usually taken from those bands, and is only rough.", "The change that spin–orbit coupling makes to the gap is from HSE06 made self-consistent with it.", "Coordinates of k are in the reciprocal axes of the conventional cell."], "structure": {"cell": {"a": 18.861, "b": 8.009, "c": 10.88, "beta": 91.55}, "sites": [["Sn", "4a", 0, 0.0783, 0], ["Sn", "4a", 0.0602, 0.4172, 0.3469], ["Sn", "4a", 0.1297, 0.1861, 0.7277], ["Sn", "4a", 0.2817, 0.1798, 0.3982], ["Sn", "4a", 0.3563, 0.4077, 0.7776], ["Sn", "4a", 0.4143, 0.0757, 0.1255], ["Ta", "4a", 0.1992, 0.33, 0.0463], ["O", "4a", 0.1434, 0.3506, 0.9086], ["F", "4a", 0.0393, 0.3512, 0.7493], ["F", "4a", 0.0556, 0.1295, 0.5712], ["F", "4a", 0.0709, 0.0278, 0.8365], ["F", "4a", 0.149, 0.4971, 0.6338], ["F", "4a", 0.1433, 0.1655, 0.1283], ["F", "4a", 0.2629, 0.3235, 0.2031], ["F", "4a", 0.2591, 0.1565, -0.0154], ["F", "4a", 0.2689, 0.5054, 0.4999], ["F", "4a", 0.3402, 0.0226, 0.2904], ["F", "4a", 0.3567, 0.1315, 0.5491], ["F", "4a", 0.3672, 0.3497, 0.3619], ["F", "4a", 0.4248, 0.4954, 0.1531], ["F", "4a", 0.444, 0.3808, 0.9035], ["F", "4a", 0.4649, 0.1217, 0.7244], ["F", "4a", 0.4924, 0.0078, 0.4772]], "relaxed_in": "r²SCAN", "starting_structure": "a guess, made by putting other elements into another crystal's structure, and relaxing or resizing it with learned potentials"}, "values": {"band_gap_eV": 4.77, "gap_type": "indirect, but nearly direct", "valence_top_at": "near k = (1, 0.33, 0)", "conduction_bottom_at": "zone-boundary point k = (0.5, 0.5, −0.5)", "least_direct_gap_eV": 4.79, "least_direct_gap_at": "near k = (0.98, 0.37, −0.01)", "band_gap_with_spin_orbit_eV": 4.7, "least_direct_gap_with_spin_orbit_eV": 4.71}, "ground_state": {"method": "r²SCAN", "program": "dft", "energy_above_hull_meV_per_atom": 0, "band_gap_eV": 3.94, "band_gap_with_spin_orbit_eV": 3.87, "magnetic_order": "none"}, "notes_on_the_results": {"on_the_method": {"known_error": "In our tests on 35 oxides of early transition metals to which it gave over 4 eV, HSE06's gap was always wider than the measured one, mostly an edge of absorption, by 1.0 eV on average."}}, "run_times": {"this_property": ["HSE06 single point with band energies, 2 runs (46 atoms, 9 k-points): 53 s (bands at 2 k-points) and 60 s (bands at 7 k-points) on 32 vCPUs (AMD EPYC).", "HSE06+SOC single point with band energies (46 atoms, 9 k-points, bands at 2 k-points): 7.5 min on 32 vCPUs (AMD EPYC).", "Together these used 5.0 vCPU-hours."]}}